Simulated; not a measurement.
{"reaction": "WOCl4 + SiH3 → WOCl3 + SiH3Cl", "what": "Abstraction in the gas: SiH3 takes Cl from W.", "about": "One reaction of two uncharged molecules in the gas. The first is a precursor for atomic layer or chemical vapour deposition, a fragment of one or the product of its earlier exchanges, and the other a co-reactant, etchant, by-product or radical that it may meet. Such reactions run where doses overlap, and are only analogues of those on a surface. The reaction was listed by rule, so the same pair may react faster in another way, and its molecules may never have been made. Each is taken as a monomer, though some, such as BH3 and many of Al's, dimerise. Formulas show which atoms are joined, and no multiple bonds.", "method": {"program": "PySCF 2.15.1, in Gaussian basis sets with density fitting. Elements beyond Kr have scalar-relativistic core potentials, and lighter ones no relativity.", "search": "The learned potential OrbMol-v2 searched each molecule's shapes, conformers and spins. It sought the path from random guesses with the bonds half made, and by drawing the free molecules together, and followed each saddle down on both sides. Isomers of one complex are taken to interconvert freely.", "structures": "The lowest few forms of each molecule and the lowest path's saddles were relaxed in ωB97X-D3(BJ), in def2-TZVP with def2-SVP on C and H. So were that path's intermediates, and the reactants' complex and the deepest one where the potential binds them by over 34 kJ/mol, in one whole spin. That functional also gave the harmonic vibrations (by finite differences), the dipoles, the Mayer bond orders and the Hirshfeld charges, whose free atoms are spherical, spin-restricted Hartree–Fock ones.", "energies": "Single points on those structures in def2-TZVPD, with no counterpoise correction. ωB97M-V is the main method, and each molecule has the spin that is lowest in it. Open shells are unrestricted, and so is a singlet saddle, pair's complex or molecule with a partly filled d shell, where ωB97X-D3(BJ) finds that lower. Those states were tested for stability only in that functional, from which the others start. The d⁰ molecules of Cr, Ru and Os were tested too, unless a doubt says otherwise, but are taken as open shells only where all four functionals prefer that by 8 kJ/mol or more, since exact exchange favours it. Other singlet molecules are restricted and untested. r²SCAN has no exact exchange, and usually puts barriers too low. Spin–orbit coupling is left out, but for the levels of free O, OH and halogen atoms, which are from separate first-order PBE0 runs in our DFT code.", "CCSD(T)": "On restricted Hartree–Fock orbitals with a frozen core, in def2-TZVPP, plus MP2's change on going to def2-QZVPP. It isn't extrapolated to a complete basis. Transition metals' outer s and p shells, and the d shells of Ga to Br and In to I, are correlated in these valence bases with no counterpoise correction, which overbinds their saddles and complexes (by up to 26 kJ/mol, or 39%, in a few tests in MP2).", "thermal_terms": "Ideal gases at 1 bar, of rigid rotors with unscaled harmonic vibrations, each in one conformer. The entropy of modes under about 100 cm⁻¹ is damped by Grimme's formula. All the methods share these terms.", "rates": "Transition-state theory from the free reactants over each saddle, with Eckart's tunnelling. That is in series with their meeting, as hard spheres 5 Å across, and with the products' parting, by detailed balance with such a meeting (or for a single product, with its falling apart at kT/h). They're forward rates, in the limit of high pressure, with any complex in a steady state. An error of 10 kJ/mol changes one eightfold at 300 °C. The shared entropies' error can be tenfold too, and isn't in the spread."}, "known_errors": ["Against measurements on small molecules, ωB97M-V missed three of our five marks. Its reaction enthalpies are off by 7 kJ/mol on average (8%) in 27 cases with no transition metal, which passed, and by 20 (24%) in 14 with one, which missed. Its 16 rates of abstraction are off threefold on average, which passed. Its 12 other rates are off twentyfold, and their changes between like cases by 106%, which missed. The worst are its only two of transition metals: Ti(NMe2)4 with NH3 is ten million times too slow, for no known reason, and Fe(CO)4 with H2, which changes spin, 20,000 times too fast. Its 20 activation energies are off by 7 kJ/mol (42%), which missed. In that order CCSD(T), which lacks that Ti case, is off by 6%, 16%, elevenfold, eightfold and 21%. Four more cases have no calculated rate. Nearly all the rates are of silanes and germanes, and none is of Mo, W, Ru, Rh or Ir, nor of an exchange between centres, a silylation, an addition to an oxo or a transfer of O.", "In 47 random cases with a rate, most of them small, a separate search from other random starts gave one over ten times higher in 1 (2%), by 300,000 times, and over ten times lower in 2.", "DFT refines only the potential's lowest saddle for a stage, unless that fails. "], "molecules": {"WOCl4": {"spin": "singlet", "reacting_bonds": ["W–Cl 2.28 Å, order 1.10"], "charges_e": ["W +0.69"], "dipole_D": 0.46, "symmetry_number": 4}, "SiH3": {"spin": "doublet", "dipole_D": 0.01, "symmetry_number": 3}, "WOCl3": {"spin": "doublet", "charges_e": ["W +0.63"], "dipole_D": 1.29, "symmetry_number": 1}, "SiH3Cl": {"spin": "singlet", "reacting_bonds": ["Si–Cl 2.05 Å, order 1.13"], "charges_e": ["Si +0.34"], "dipole_D": 1.34, "symmetry_number": 3}}, "reaction_enthalpy_at_298_K_kJ_mol": {"ωB97M-V": -191.6, "PW6B95-D3(BJ)": -168.5, "PBE0-D3(BJ)": -160.7, "r²SCAN-D4": -137.0, "CCSD(T)": -168.4, "range": "54.6 kJ/mol, 33% of their mean size", "signs": "agree"}, "of_which_zero_point_kJ_mol": 7.7, "reaction_entropy_at_298_K_J_mol_K": 30.4, "ωB97M-V_reaction_free_energy_at_1_bar_kJ_mol": {"100 °C": -202.7, "200 °C": -205.2, "300 °C": -207.5, "400 °C": -209.7}, "paths": [{"whole_spin": "doublet", "tries": 80, "path": "The lowest found. A lower one may exist.", "stages": [{"no_barrier": "On the potential the free reactants can fall together into the products' complex with no barrier. ωB97X-D3(BJ) single points at 16 places on that approach, from +4 to -245 kJ/mol over those molecules in their lowest spins, show none over 4 kJ/mol, though one between two of them wouldn't show, and that functional and basis tend to bind more than ωB97M-V does."}], "lowest_complexes_found": [{"what": "the products' complex", "enthalpy_over_the_free_reactants_at_298_K_kJ_mol": {"ωB97M-V": -228.7, "PW6B95-D3(BJ)": -204.8, "PBE0-D3(BJ)": -197.2, "r²SCAN-D4": -169.6, "range": "59.1 kJ/mol, 30% of their mean size", "signs": "agree"}, "entropy_at_298_K_J_mol_K": -132.0, "parting": ["W–Cl 2.61 Å, order 0.35"], "forming": ["Si–Cl 2.12 Å, order 0.92"], "charge_on_the_first_reactants_atoms_e": -0.21, "spin_on_them": 0.99}, {"what": "the reactants' complex", "enthalpy_over_the_free_reactants_at_298_K_kJ_mol": {"ωB97M-V": -12.4, "PW6B95-D3(BJ)": -17.2, "PBE0-D3(BJ)": -14.9, "r²SCAN-D4": -9.7, "range": "7.5 kJ/mol, 55% of their mean size", "signs": "agree"}, "entropy_at_298_K_J_mol_K": -134.6, "parting": ["W–Cl 2.30 Å, order 1.05"], "forming": ["Si–Cl 3.29 Å, order 0.04"], "other_bonds_between_the_two": ["W–Si 3.49 Å, order 0.14", "W–H 2.33 Å, order 0.16"], "charge_on_the_first_reactants_atoms_e": -0.03, "spin_on_them": 0.07}]}], "rates": {"no_saddle": "The methods enter only by the reaction's free energy, so their agreement says nothing of the rate's error.", "°C": [100, 200, 300, 400], "log10_rate_constant_cm3_per_molecule_and_s": {"hard spheres": [-9.4, -9.3, -9.3, -9.3]}, "ωB97M-V_log10_chance_per_collision": [0.0, 0.0, 0.0, 0.0], "ωB97M-V_limited_at_300_°C_by": "the reactants' meeting, so this is only a ceiling, and the need to line up can make the real rate far lower"}, "doubts": ["An open 5d shell has strong spin–orbit coupling, which is left out, and can move these energies by tens of kJ/mol."], "run_times": ["search over shapes, conformers and spins, with the learned potential OrbMol-v2, 4 runs (4 to 6 atoms): 12 to 20 s each on 4 vCPUs (AMD EPYC).", "ωB97X-D3(BJ) relaxations and vibrations, and single points in four functionals, in PySCF (6 atoms): 356 s on 8 vCPUs (AMD EPYC).", "ωB97X-D3(BJ) relaxations and vibrations, and single points in four functionals, in PySCF, 2 runs (4 to 5 atoms): 22 to 37 s each on 4 vCPUs (AMD EPYC).", "ωB97X-D3(BJ) relaxations and vibrations, and single points in four functionals, in PySCF (5 atoms): 663 s on 16 vCPUs (AMD EPYC).", "search for a reaction's path, with the learned potential OrbMol-v2 (10 atoms): 90 s on 16 vCPUs (Intel Xeon).", "ωB97X-D3(BJ) single points along a path, in PySCF (10 atoms): 1,129 s on 8 vCPUs (AMD EPYC).", "ωB97X-D3(BJ) relaxation of a complex, its vibrations, and single points in four functionals, in PySCF, 2 runs (10 atoms): 1,477 to 2,575 s each on 8 vCPUs (AMD EPYC).", "CCSD(T) in a triple-zeta basis, and MP2 in that and a quadruple-zeta one, in PySCF (6 atoms): 892 s on 8 vCPUs (AMD EPYC).", "CCSD(T) in a triple-zeta basis, and MP2 in that and a quadruple-zeta one, in PySCF, 2 runs (4 to 5 atoms): 16 to 24 s each on 4 vCPUs (AMD EPYC).", "CCSD(T) in a triple-zeta basis, and MP2 in that and a quadruple-zeta one, in PySCF (5 atoms): 819 s on 16 vCPUs (AMD EPYC)."]}